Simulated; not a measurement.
{"material": "Fd-3m C(110) on F-43m ScPtSb(110)", "family": "junctions of semiconductors and insulators", "design": {"substrate": "ScPtSb", "film": "C", "fit": 1}, "method": "One abrupt interface between two stoichiometric slabs in vacuum, at 0 K, with the film strained to the substrate. Indices are on the axes of each space group's standard setting. Each crystal was relaxed beforehand in r²SCAN+rVV10 in VASP. The learned potential PET-MAD ranked its faces and endings, and with D3 chose the arrangement, and but for magnetic metals and some other magnets set the film's thinning and inner displacements and each slab's far face, which DFT holds as they are. r²SCAN+rVV10 in our DFT code (PAW, 480 eV, dipole correction) relaxed up to 6 Å on each side of the interface, and the same atoms of each slab alone, for up to three pairs of endings. The values are those of the pair with the highest work of separation less the cost of its two cuts, which is the potential's less what the bare slabs gain in DFT. A bare slab of diamond, Si, Ge or SiC is then run again, as a single point, from alternating spins on its atoms that lack a fourth neighbour. If that lowers it by over 0.02 J/m², the joined cell is run from the same start. A cell that spin lowers by over 0.005 J/m², and leaves with a force of over 0.3 eV/Å, is relaxed again with it, and each cell's lowest state counts. That is done for the first pair of endings, and for any other that trails it by less than the first's bare slabs gain plus 0.15 J/m², and their ranking then counts each joined cell's gain too. Band edges are those of the unstrained bulk crystals in HSE06, plus any spin–orbit shift, lined up by the atoms' potentials in each slab's middle, and followed to the interface along any field there. The spin–orbit shifts of ScPtSb are from r²SCAN in VASP.", "check_against_measurements": {"summary": "The valence offsets were compared with published measurements on 103 pairs, whatever face was measured, and the conduction offsets on 40, many of them derived from measured gaps. They were 0.91 and 0.93 eV off (root mean square). Half of the valence offsets were within 0.38 eV, but 19 missed by over 1 eV, and the worst by 3.9 eV. Sorted afterwards, those with a face that is said to be made neutral by a partly filled plane, or with a warning of a field, did no better than predicting no change, and those with a gap of over 6 eV were about 1.2 eV off. The work and the dipole are unchecked. About a fifth of the library was added after this comparison: most of its magnets, ordered alloys and semimetals, every crystal of over 24 atoms, and those with Pr, Nd or a noble gas.", "properties": {"valence offset": {"bar": "missed, with a mean error in a change of 0.92 eV, against a bar of 0.35 and 1.76 for predicting no change", "least_change_taken_as_resolved": "0.95 eV"}, "conduction offset": {"bar": "missed, with a mean error in a change of 0.70 eV, against a bar of 0.35 and 1.42 for predicting no change", "least_change_taken_as_resolved": "0.95 eV"}}}, "known_limit": "Our DFT code often warns that a k-mesh, which is shifted off Γ, lacks the crystal's symmetry. For 107 bulk crystals with that warning, the HSE06 gaps were within 0.1 eV of VASP's. Its effect on the slabs is untested.", "warnings": ["Nothing tests how far the two crystals would react in time, or whether this interface could be grown. Other faces, endings or oxygen contents can give very different values."], "caution": "Some of these results are doubtful; see the notes after them.", "substrate": {"formula": "ScPtSb", "space_group": "F-43m", "lattice_lengths_A": [6.338, 6.338, 6.338], "face": "(110)", "cells_in_the_ending": 1, "outer_planes_before_relaxing": "ScPtSb, ScPtSb at 2.2 Å", "on_the_relaxed_bare_face": "each element's outermost atom lies at a depth of 0.0 Å for Sb, 0.3 Å for Sc and 0.4 Å for Pt", "hse06_gap_eV": 0.78, "r2scan_rvv10_gap_without_spin_orbit_coupling_eV": 0.75, "spin_orbit_coupling_included": true, "bare_ionisation_energy_eV": 4.02, "bare_electron_affinity_eV": 3.24}, "film": {"formula": "C", "space_group": "Fd-3m", "lattice_lengths_A": [3.559, 3.559, 3.559], "face": "(110)", "cells_in_the_ending": 1, "outer_planes_before_relaxing": "C₂, C₂ at 1.3 Å, C₂ at 2.5 Å", "note": "The lattice lengths are the unstrained crystal's, and the bare levels the strained film's.", "hse06_gap_eV": 5.3, "r2scan_rvv10_gap_without_spin_orbit_coupling_eV": 4.34, "spin_orbit_coupling_included": false, "bare_ionisation_energy_eV": 6.92, "bare_electron_affinity_eV": 1.61}, "fit": "3 cells of C(110) on 1 of ScPtSb(110), with [1-1-2] along [1-10], in 28.4 Å² and 102 atoms; the film is strained by +2.8% and +2.8% in the plane and −0.4% along its normal", "values": {"valence_offset_eV": -1.07, "conduction_offset_eV": 3.46, "work_of_separation_J_per_m2": 2.54, "shortest_distance_across_A": 2.18, "interface_dipole_eV": 1.83, "alignment": "straddling (type I), with the lower conduction edge in ScPtSb and the higher valence edge in ScPtSb"}, "standard_errors": {}, "definitions": {"valence_offset_eV": "The film's valence edge less the substrate's.", "conduction_offset_eV": "The film's conduction edge less the substrate's.", "work_of_separation_J_per_m2": "The energy to part the interface into two relaxed slabs, with the film still strained.", "shortest_distance_across_A": "The shortest distance between an atom of the substrate and one of the film.", "interface_dipole_eV": "How far joining raises the film's levels against the substrate's, from where a common vacuum level puts them."}, "search": ["the learned potential PET-MAD, with D3's dispersion, relaxed 32 placings, and has a work of separation of 2.65 J/m² for this one", "ScPtSb ends, before relaxing and in one cell of its face, in ScPtSb, ScPtSb at 2.2 Å", "C ends, before relaxing and in one cell of its face, in C₂, C₂ at 1.3 Å, C₂ at 2.5 Å", "the far face of C, away from the interface, is capped with hydrogen, which the count of atoms includes"], "other_endings": [], "bonding": "shortest distance across 2.18 Å (C–Sb, the film's atom first); contacts within 1.17 times their covalent radii and 0.7 Å of both atoms' shortest: C–Sb 3.5 per nm² at 2.18 Å, C–Sc 14.1 per nm² at 2.19–2.45 Å, C–Pt 10.6 per nm² at 2.23–2.44 Å", "structure": {"cell_A": [[4.482, 0.0, 0.0], [0.0, 6.338, 0.0], [0.0, 0.0, 50.4]], "symbols": "Sc Pt Sb Sc Pt Sb Sc Pt Sb Sc Pt Sb Sc Pt Sb Sc Pt Sb Sc Pt Sb Sc Pt Sb Sc Pt Sb Sc Pt Sb C C C C C C C C C C C C C C C C C C C C C C H H C C C C C C C C C C C C C C C C C C C C C C H H C C C C C C C C C C C C C C C C C C C C C C H H", "substrate_atoms": 30, "positions_from_the_learned_potential_A": [[2.24, 3.08, 7.71], [0.0, 1.5, 7.79], [2.24, 6.24, 7.43], [0.0, 6.32, 9.84], [2.24, 4.74, 9.86], [0.0, 3.18, 9.86], [2.24, 3.17, 12.1], [0.0, 1.58, 12.1], [2.24, 0.0, 12.1], [0.0, 0.0, 14.34], [2.24, 4.75, 14.34], [0.0, 3.17, 14.34], [2.24, 3.17, 16.58], [0.0, 1.58, 16.58], [2.24, 0.0, 16.58], [0.0, 0.0, 18.82], [2.24, 4.75, 18.82], [0.0, 3.17, 18.82], [2.24, 3.17, 21.06], [0.0, 1.58, 21.06], [2.24, 0.0, 21.06], [4.48, 6.32, 23.29], [2.24, 4.76, 23.31], [0.0, 3.17, 23.27], [2.27, 3.12, 25.45], [4.46, 1.53, 25.47], [2.19, 6.28, 25.65], [4.09, 0.44, 27.98], [2.3, 4.63, 28.02], [0.11, 3.31, 27.51], [1.07, 5.65, 42.05], [4.1, 5.09, 42.05], [3.33, 5.64, 40.83], [3.33, 0.88, 40.83], [1.09, 5.64, 39.58], [4.07, 5.11, 39.58], [3.33, 5.64, 38.33], [3.33, 0.88, 38.33], [1.09, 5.64, 37.07], [4.07, 5.11, 37.07], [3.33, 5.64, 35.82], [3.33, 0.88, 35.82], [1.09, 5.64, 34.57], [4.07, 5.11, 34.57], [3.33, 5.64, 33.31], [3.33, 0.88, 33.31], [1.08, 5.64, 32.06], [4.07, 5.11, 32.07], [3.3, 5.65, 30.81], [3.34, 0.9, 30.77], [1.07, 5.64, 29.54], [4.06, 5.05, 29.62], [1.55, 5.31, 42.97], [3.62, 5.43, 42.97], [2.56, 1.43, 42.05], [1.11, 0.87, 42.05], [0.34, 1.41, 40.83], [0.34, 2.99, 40.83], [2.58, 1.41, 39.58], [1.09, 0.88, 39.58], [0.34, 1.41, 38.33], [0.34, 3.0, 38.33], [2.58, 1.41, 37.07], [1.09, 0.88, 37.07], [0.34, 1.41, 35.82], [0.34, 3.0, 35.82], [2.58, 1.41, 34.57], [1.09, 0.88, 34.57], [0.34, 1.41, 33.31], [0.34, 3.0, 33.31], [2.58, 1.41, 32.05], [1.09, 0.88, 32.06], [0.35, 1.4, 30.78], [0.37, 2.97, 30.81], [2.55, 1.46, 29.48], [1.14, 0.87, 29.54], [3.04, 1.09, 42.97], [0.63, 1.21, 42.97], [4.05, 3.54, 42.05], [2.6, 2.98, 42.05], [1.83, 3.53, 40.83], [1.84, 5.11, 40.83], [4.08, 3.52, 39.58], [2.58, 3.0, 39.58], [1.84, 3.52, 38.33], [1.83, 5.11, 38.33], [4.08, 3.52, 37.07], [2.58, 3.0, 37.07], [1.84, 3.52, 35.82], [1.83, 5.11, 35.82], [4.08, 3.52, 34.57], [2.58, 3.0, 34.57], [1.84, 3.52, 33.31], [1.83, 5.11, 33.31], [4.08, 3.52, 32.07], [2.59, 2.99, 32.07], [1.83, 3.53, 30.81], [1.82, 5.1, 30.82], [4.05, 3.52, 29.67], [2.63, 3.01, 29.62], [0.05, 3.2, 42.97], [2.12, 3.32, 42.97]], "relaxed_positions_A": [[2.24, 3.08, 7.71], [0.0, 1.5, 7.79], [2.24, 6.24, 7.43], [0.0, 6.32, 9.84], [2.24, 4.74, 9.86], [0.0, 3.18, 9.86], [2.24, 3.17, 12.1], [0.0, 1.58, 12.1], [2.24, 0.0, 12.1], [0.0, 0.0, 14.34], [2.24, 4.75, 14.34], [0.0, 3.17, 14.34], [2.24, 3.17, 16.58], [0.0, 1.58, 16.58], [2.24, 0.0, 16.58], [0.0, 0.0, 18.82], [2.24, 4.75, 18.82], [0.0, 3.17, 18.82], [2.24, 3.17, 21.06], [0.0, 1.58, 21.06], [2.24, 0.0, 21.06], [4.48, 6.33, 23.31], [2.24, 4.75, 23.31], [0.01, 3.18, 23.27], [2.27, 3.14, 25.49], [4.47, 1.57, 25.46], [2.2, 6.3, 25.63], [4.17, 0.35, 27.97], [2.28, 4.62, 27.95], [0.09, 3.26, 27.54], [1.05, 5.64, 42.02], [4.08, 5.09, 42.02], [3.31, 5.63, 40.81], [3.32, 0.87, 40.81], [1.07, 5.63, 39.56], [4.06, 5.1, 39.56], [3.31, 5.63, 38.31], [3.31, 0.88, 38.31], [1.07, 5.63, 37.05], [4.06, 5.1, 37.05], [3.31, 5.63, 35.8], [3.31, 0.88, 35.8], [1.07, 5.63, 34.55], [4.06, 5.1, 34.55], [3.31, 5.63, 33.29], [3.31, 0.88, 33.29], [1.07, 5.64, 32.04], [4.06, 5.1, 32.04], [3.29, 5.65, 30.78], [3.32, 0.9, 30.75], [1.07, 5.64, 29.52], [4.05, 5.05, 29.59], [1.53, 5.3, 42.95], [3.6, 5.43, 42.95], [2.55, 1.42, 42.02], [1.09, 0.86, 42.02], [0.32, 1.41, 40.81], [0.33, 2.99, 40.81], [2.57, 1.4, 39.56], [1.07, 0.88, 39.56], [0.33, 1.4, 38.31], [0.32, 2.99, 38.31], [2.57, 1.4, 37.05], [1.07, 0.88, 37.05], [0.33, 1.4, 35.8], [0.32, 2.99, 35.8], [2.57, 1.4, 34.55], [1.07, 0.88, 34.55], [0.33, 1.4, 33.29], [0.32, 2.99, 33.29], [2.57, 1.4, 32.02], [1.08, 0.88, 32.03], [0.34, 1.39, 30.76], [0.36, 2.97, 30.79], [2.56, 1.46, 29.45], [1.14, 0.87, 29.52], [3.03, 1.08, 42.95], [0.62, 1.2, 42.95], [4.04, 3.53, 42.02], [2.59, 2.97, 42.02], [1.82, 3.52, 40.81], [1.82, 5.1, 40.81], [4.06, 3.52, 39.56], [2.57, 2.99, 39.56], [1.82, 3.52, 38.31], [1.82, 5.1, 38.31], [4.06, 3.52, 37.05], [2.57, 2.99, 37.05], [1.82, 3.52, 35.8], [1.82, 5.1, 35.8], [4.06, 3.52, 34.55], [2.57, 2.99, 34.55], [1.82, 3.52, 33.29], [1.82, 5.1, 33.29], [4.06, 3.51, 32.04], [2.57, 2.98, 32.04], [1.82, 3.53, 30.78], [1.81, 5.1, 30.79], [4.04, 3.53, 29.64], [2.62, 2.99, 29.59], [0.04, 3.19, 42.95], [2.11, 3.31, 42.95]], "largest_force_eV_per_A": 0.203}, "spins_of_the_dangling_bonds": ["from a start with alternating spins, and in our DFT code's spheres, the 6 atoms with dangling bonds on C's joining face keep 0.25 µB, of both signs, when it's bare, and next to none in the joined cell", "spin on the dangling bonds of its joining face lowers C's bare slab by 0.22 J/m², once it's relaxed again", "starting the dangling bonds with spin lowers the joined cell by next to nothing"], "notes_on_the_results": {"warnings": ["The slab of ScPtSb carries a field, by which its levels are put 0.12 eV lower at the interface than in its middle. The values are less sure for that.", "Alone, the slab of C has states deep in its gap, as a face that isn't fully reconstructed does. Its bare levels, the dipole and the work may therefore be far from a real surface's, and so may the line-up where the crystals hardly bond.", "The dangling bonds' spins were started only in the collinear ways that the method names, on structures that were found without them. r²SCAN often favours magnetism too much, and the real face may have none."]}, "run_times": ["structure search with the learned potential PET-MAD and D3 (102 atoms): 354 s on 16 vCPUs (AMD EPYC).", "r²SCAN+rVV10 potentials and edges of a bulk crystal in our DFT code, 2 runs (2 to 3 atoms): 5 to 7 s each on 16 vCPUs (AMD EPYC).", "HSE06 band edges of a bulk crystal in our DFT code, 2 runs (2 to 3 atoms): 4 to 10 s each on 16 vCPUs (AMD EPYC).", "r²SCAN+rVV10 relaxation of a slab in our DFT code, 3 runs (30 to 102 atoms): 65 to 743 s each on 16 vCPUs (AMD EPYC).", "r²SCAN+rVV10 single point of a slab in our DFT code, 3 runs (30 to 102 atoms): 27 to 89 s each on 16 vCPUs (AMD EPYC, Intel Xeon).", "r²SCAN+rVV10 single point of a slab, from further starts of its spins, in our DFT code, 3 runs (72 to 102 atoms): 44 to 291 s each on 16 vCPUs (Intel Xeon).", "r²SCAN+rVV10 relaxation of a slab, from further starts of its spins, in our DFT code (72 atoms): 526 s on 16 vCPUs (Intel Xeon).", "HSE06 band edges of ScPtSb, at listed points and over the zone, in our DFT code (3 atoms): 11 s on 16 vCPUs (Intel Xeon).", "HSE06 band edges of C, at listed points and over the zone, in our DFT code (2 atoms): 6 s on 16 vCPUs (AMD EPYC)."]}